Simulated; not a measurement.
{"formula": "Sr7Y6SF30", "space_group": "R-3", "property": "Bader charges", "method": {"name": "r²SCAN, with Bader's analysis of the density", "program": "our DFT code", "known_error": "In our tests on over 100 crystals, our DFT code's and VASP's mean charges of an element differed by 0.01 e in the median, and by about 0.3 e at most, in perchlorates, where our DFT code's match a calculation with all the electrons."}, "notes": ["A Bader charge is not an oxidation state: in a salt it's usually smaller, and in an alloy it also counts how the atoms share the space.", "Our own script averages the atoms' charges, and gives any maximum of the density on a bond between two like atoms of a non-metal or metalloid to those atoms.", "The remaining notes are on the crystal's structure and ground state.", "The gap of a halide in r²SCAN is typically 25 to 35% too narrow, by our tests."], "values": {"mean_charges_e": {"Sr": 1.74, "Y": 2.37, "S": -1.33, "F": -0.84}, "mean_basin_volumes_Å3": {"Sr": 15.9, "Y": 11.6, "S": 24.3, "F": 12.9}}, "structure": {"cell": {"a": 14.441, "c": 9.834}, "sites": [["Sr", "3a", 0, 0, 0], ["Sr", "18f", 0.0116, 0.4353, 0.6718], ["Y", "18f", 0.052, 0.8684, 0.3268], ["S", "3b", 0, 0, 0.5], ["F", "18f", 0.0235, 0.4426, 0.9242], ["F", "18f", 0.0286, 0.4263, 0.4212], ["F", "18f", 0.0393, 0.9002, 0.7514], ["F", "18f", 0.051, 0.8655, 0.0875], ["F", "18f", 0.057, 0.2305, 0.5029]], "relaxed_in": "r²SCAN", "starting_structure": "a guess, made by putting other elements into another crystal's structure, and relaxing or resizing it with learned potentials"}, "ground_state": {"method": "r²SCAN", "program": "our DFT code", "energy_above_hull_meV_per_atom": 0, "magnetic_order": "none"}, "notes_on_the_results": {"notes": ["The remaining notes are on the crystal's structure and ground state.", "The crystal's relaxation began in space group R3 with 44 atoms in the primitive cell, and ended within 0.03 Å of the higher symmetry of space group R-3."]}, "run_times": {"this_property": ["Our DFT code, r²SCAN single point with Bader charges (44 atoms, 80 k-points): 28 s on 16 vCPUs (AMD EPYC)."]}}